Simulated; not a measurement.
{"formula": "HfPd12Au6", "space_group": "R-3", "property": "orbital make-up of the electronic states", "method": {"name": "r²SCAN, with Löwdin's projections of the states", "program": "our DFT code", "known_error": "In our tests on 61 crystals, our DFT code and VASP agreed within 0.05 eV on a centre and 1 point on a share nine times in ten, but another choice of orbitals often changes a share by 10 to 60% of itself, and typically moves a centre by 0.1 eV, or by 0.3 for an early metal's d and 0.7 for a metal's p."}, "notes": ["Our DFT code projects the states on free atoms' orbitals, made orthogonal by Löwdin's method, and our own script averages over energy, so counts and shares are approximate.", "A shell's centre is the mean energy of the middle 80% of its filled states, over all its element's atoms, and its marks are the means around their 10% and 90% points. Its count includes its share of the bonds, so a formally empty shell has one too.", "Energies are from the Fermi level, and states are counted down to −12 eV, or −17 for Hf 5d. A shell may have gaps between its marks, so its centre is a mean and needn't be a level. Weight in a distant band can pull a mark far out, and the centre too.", "Densities of states are of both spins, and are converged to about 5%, except beside narrow peaks and in dips. Those at the Fermi level are averaged over about 0.1 eV, so beside a steep edge they take in its tail.", "The rest of the states lies in shells that aren't named, such as most elements' outer s, or in no orbital, as between the atoms. Most metals' empty p shells aren't projected on, so their neighbours' counts and shares take in part of that weight.", "These states are calculated without spin–orbit coupling, which would split Au 5d and Hf 5d."], "structure": {"cell": {"a": 12.281, "c": 6.944}, "sites": [["Hf", "3a", 0, 0, 0], ["Pd", "18f", 0.0171, 0.138, 0.6699], ["Pd", "18f", 0.0728, 0.5624, 0.6669], ["Au", "18f", 0.0339, 0.2789, 0.3311]], "relaxed_in": "r²SCAN", "starting_structure": "a guess, made by putting other elements into another crystal's structure, and relaxing or resizing it with learned potentials"}, "values": {"filled_shells": {"Hf 5d": {"electrons_per_atom": 2.5, "centre_eV": -3.2, "lower_mark_eV": -4.9, "upper_mark_eV": -1.2}, "Pd 4d": {"electrons_per_atom": 9.4, "centre_eV": -2.34, "lower_mark_eV": -4.7, "upper_mark_eV": -0.6}, "Au 5d": {"electrons_per_atom": 9.7, "centre_eV": -4.08, "lower_mark_eV": -5.6, "upper_mark_eV": -1.5}}, "states_at_the_fermi_level_per_eV_per_atom": 0.39, "mean_states_per_eV_per_atom_in_ranges_from_the_fermi_level": {"−1.5 to 0 eV": 1.52, "−0.3 to 0 eV": 0.88, "0 to 0.3 eV": 0.33, "0 to 1.5 eV": 0.31}, "shares_at_the_fermi_level_percent": {"Pd 4d": 69, "Au 5d": 9, "Hf 5d": 2, "the rest": 20}, "states_at_the_fermi_level_per_eV_per_atom_of_its_element": {"Hf 5d": 0.17, "Pd 4d": 0.43, "Au 5d": 0.11}}, "ground_state": {"method": "r²SCAN", "program": "our DFT code", "energy_above_hull_meV_per_atom": 0, "magnetic_order": "none"}, "notes_on_the_results": {"notes": ["Within 1.5 eV of the Fermi level the density of states, per eV and atom and averaged over about 0.1 eV, is highest (1.99) at −0.60 eV. Within 1.5 eV of the Fermi level it is lowest (0.25) at +1.05 eV."]}, "run_times": {"this_property": ["Our DFT code, r²SCAN single point with density of states (19 atoms, 6×6×6 k-mesh, 12×12×12 k-mesh for the density of states): 2.1 min on 16 vCPUs (Intel Xeon)."]}}